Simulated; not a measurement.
{"property": "how strain changes a point defect's energies", "host": "α-Al2O3", "formula": "Al2O3", "defect": "Mg on a site of Al paired with a vacancy of O", "symbol": "Mg_Al–v_O", "method": "Plane-wave PAW DFT, in a supercell of 190 sites with one k-point away from Γ, Gaussian smearing of 0.01 eV and no symmetry, at 0 K and without vibrations, dispersion or spin–orbit coupling. Each charge starts from its own lowest site, structure and spin, which a search of many sites, rebonded shapes and random moves had found in r²SCAN and HSE06, without strain and with an older build. HSE06 relaxed the atoms to 0.005 eV/Å without strain, and to 0.01 at each strain of the series. DD-r²SCAN and r²SCAN each moved the atoms again, without strain. Each method has its own lattice and elastic constants, and its cutoff's middle is 510 eV in HSE06, 570 eV in DD-r²SCAN and 570 eV in r²SCAN. DD-r²SCAN is a dielectric-dependent global hybrid on r²SCAN, whose 32.2% of exact exchange is the inverse of r²SCAN's optical permittivity. G₀W₀ gives only the slope of the host's gap, on r²SCAN's orbitals and lattice and among 4×4×4 k-points. Each relaxed cell was searched for lower electronic states, with an open shell's net spin held. A strained one starts from the unstrained structure and magnetic order, so another form may come lower under strain. Dipoles come from the stress less the perfect supercell's, averaged over the defect's own symmetry. Charged formation energies have Kumagai and Oba's correction, with r²SCAN's static permittivity and its slope in the strain. Their dipoles take the band edge's own slope, in place of the program's estimated offset.", "known_error": "Against measurements, and as a share of their mean size, HSE06 missed the volumes of 12 dopants in Si, Ge, GaAs and diamond by 20% on average, the pressure shifts of 16 levels in Si, Ge, GaAs and InP by 19%, and the traceless dipoles of 6 defects in Si and diamond by 26%, with every clear sign right. Most of those levels' shifts are largely the band's own. No other host was checked, and so no oxide or nitride.", "definitions": "Strain and stress are positive in tension. The conventional cell's a lies along x and its b in the plane of x and y, and tensors are listed as xx, yy, zz, yz, xz and xy. The elastic dipole is minus the formation energy's slope in the strain, with the atoms' chemical potentials fixed. The relaxation volume is that energy's slope in the pressure, where 1 Å³ is 6.24 meV/GPa. It's the crystal's change of volume at a fixed number of sites. An atom's listed neighbours are only its nearest, and may leave out bonds that are over about a tenth longer. So these volumes and the series leave out the new site that a vacancy's atom may take elsewhere, which its formation volume and enthalpy would include. A charged defect's values depend on where its electrons go, and have the Fermi level tied to the valence band's top unless they name the conduction band. Where a strain splits either edge, dipoles and slopes take its mean, while the series takes the highest valence state and the lowest conduction one. Under biaxial strain the crystal is a film on the named plane with a free face, and under uniaxial stress a bar along the named direction with free sides, both by linear elasticity. Slopes are for the printed orientation under each equivalent plane or direction. The series takes at each sign the one that lowers the energy most, as if the defect could turn. Each charge is oriented and turned by itself, so the difference of two charges' printed slopes needn't be a level's. The values hold only for the printed form and its copies under the host's symmetry. Any form on an unlike site or along an unlike bond wasn't strained, though it can lie close in energy and have slopes of the other sign.", "notes": ["All the methods share a supercell and k-point that needn't have the host's symmetry. Where an unpaired electron has nearly equal orbitals to choose from, that can pick one or turn the dipole."], "host_crystal": {"space_group": "R-3c", "a_b_c_Å": {"HSE06": [4.753, 4.753, 12.98], "DD-r²SCAN": [4.719, 4.719, 12.89], "r²SCAN": [4.759, 4.759, 12.996]}, "volume_per_atom_Å3": {"HSE06": 8.46, "DD-r²SCAN": 8.29, "r²SCAN": 8.5}, "bulk_modulus_GPa": {"HSE06": 258, "DD-r²SCAN": 277, "r²SCAN": 255}, "elastic_constants_in_HSE06_GPa": {"C11": 500, "C12": 166, "C13": 121, "C14": 21, "C24": -21, "C33": 503, "C44": 150, "C56": 21, "C66": 167}, "band_gap_eV": {"HSE06": 8.17, "DD-r²SCAN": 10.51, "r²SCAN": 7.15}, "gap_under_pressure_meV_per_GPa": {"HSE06": 51.3, "DD-r²SCAN": 50.2, "r²SCAN": 49.6, "G₀W₀": 56.8}, "dipole_to_add_per_unit_charge_for_the_conduction_band_in_HSE06_eV": [17.6, 17.6, 5.3, 0.0, 0.0, 0.0]}, "states": [{"charge": 1, "net_spin_μB": 0, "structure_in_HSE06": {"point_group_within_0.1_Å": "1", "in_words": "One Mg has 5 O at 1.91 to 2.06 Å and 2 Al at 2.61 to 2.69 Å, and lies on a site of Al, which in the perfect crystal has 6 neighbours at a mean 1.91 Å. A site of O, which in the perfect crystal has 4 neighbours at a mean 1.91 Å, is empty, with 1 Mg at 1.99 Å and 3 Al at 2.14 to 2.18 Å from its middle. The host's other largest moves are Al by 0.30 Å.", "nearest_atoms_Å": ["Mg 0.50 0.74 -0.43", "O -0.33 2.21 0.46", "O 2.17 0.48 0.48", "O 1.16 1.97 -1.82", "O 1.16 -0.66 -1.74", "O -1.08 0.59 -1.75", "Al -2.09 -0.75 1.87", "Al 0.58 -2.33 1.43", "Al -2.09 -0.72 -1.05", "Al 0.43 0.63 -3.04", "Al 0.42 3.39 -0.90"]}, "Bader_charges_and_volumes_in_HSE06": "Mg +1.74 e and 4.9 Å³; the perfect host's Al +2.59 e and 3.1 Å³; the perfect host's O -1.72 e and 12.0 Å³", "elastic_dipole_eV": {"HSE06": [8.5, 5.0, 13.1, -1.9, 1.4, -2.1], "DD-r²SCAN": [8.9, 5.2, 13.4, -1.9, 1.5, -2.2], "r²SCAN": [8.4, 4.9, 13.1, -1.8, 1.4, -2.1]}, "relaxation_volume_Å3": {"HSE06": 5.6, "DD-r²SCAN": 5.4, "r²SCAN": 5.6}, "relaxation_volume_with_the_Fermi_level_at_the_conduction_band_Å3": {"HSE06": 13.8, "DD-r²SCAN": 13.4, "r²SCAN": 13.6}, "slopes_of_the_formation_energy": {"meV_per_%_of_biaxial_strain": {"(0 0 1)": {"HSE06": -73, "DD-r²SCAN": -76, "r²SCAN": -72}}, "meV_per_%_of_strain_under_uniaxial_stress": {"[1 0 0]": {"HSE06": -52, "DD-r²SCAN": -55, "r²SCAN": -51}, "[0 1 0]": {"HSE06": -38, "DD-r²SCAN": -40, "r²SCAN": -38}, "[1 1 0]": {"HSE06": 14, "DD-r²SCAN": 14, "r²SCAN": 13}}}}, {"charge": 0, "net_spin_μB": 1, "structure_in_HSE06": {"point_group_within_0.04_Å": "1", "in_words": "One Mg has 5 O at 1.94 to 2.08 Å and 3 Al at 2.66 to 2.78 Å, and lies on a site of Al, which in the perfect crystal has 6 neighbours at a mean 1.91 Å. A site of O, which in the perfect crystal has 4 neighbours at a mean 1.91 Å, is empty, with 1 Mg at 1.82 Å and 3 Al at 1.96 to 2.09 Å from its middle. The largest moments, in μB, are 0.22 on Al, 0.14 on Mg, 0.14 on Al and 0.11 on Al.", "nearest_atoms_Å": ["Mg 0.46 0.68 -0.39", "O 2.21 0.55 0.43", "O -0.30 2.27 0.42", "Al 0.51 -2.12 1.29", "Al -1.98 -0.69 1.76", "O 1.21 -0.61 -1.80", "O -1.05 0.65 -1.81", "O 1.19 1.99 -1.83", "Al -2.00 -0.68 -1.02", "Al 0.47 0.69 -3.05", "Al 0.46 3.41 -0.93", "Al 2.82 -0.67 -0.93"]}, "Bader_charges_and_volumes_in_HSE06": "Mg +1.71 e and 4.8 Å³", "elastic_dipole_eV": {"HSE06": [7.6, 4.4, 4.9, 0.3, 1.1, -1.1], "DD-r²SCAN": [7.8, 4.4, 5.0, 0.3, 1.1, -1.1], "r²SCAN": [7.4, 4.2, 4.7, 0.3, 1.1, -1.0]}, "relaxation_volume_Å3": {"HSE06": 3.5, "DD-r²SCAN": 3.3, "r²SCAN": 3.4}, "slopes_of_the_formation_energy": {"meV_per_%_of_biaxial_strain": {"(0 0 1)": {"HSE06": -97, "DD-r²SCAN": -99, "r²SCAN": -94}}, "meV_per_%_of_strain_under_uniaxial_stress": {"[1 0 0]": {"HSE06": -55, "DD-r²SCAN": -56, "r²SCAN": -53}, "[0 1 0]": {"HSE06": -37, "DD-r²SCAN": -38, "r²SCAN": -36}, "[1 1 0]": {"HSE06": -10, "DD-r²SCAN": -11, "r²SCAN": -10}}}}, {"charge": -1, "net_spin_μB": 0, "structure_in_HSE06": {"point_group_within_0.1_Å": "1", "in_words": "One Mg has 5 O at 1.96 to 2.20 Å and 3 Al at 2.71 to 2.79 Å, and lies 0.18 Å from a site of Al, which in the perfect crystal has 6 neighbours at a mean 1.91 Å. A site of O, which in the perfect crystal has 4 neighbours at a mean 1.91 Å, is empty, with 1 Mg at 1.69 Å, 1 Al at 1.74 Å and 2 Al at 1.93 to 1.99 Å from its middle.", "nearest_atoms_Å": ["Mg 0.43 0.64 -0.35", "Al 0.42 -1.94 1.13", "Al -1.86 -0.65 1.65", "O 2.25 0.60 0.39", "O -0.28 2.31 0.39", "Al -1.90 -0.64 -0.99", "O 1.25 -0.57 -1.86", "O -1.02 0.70 -1.86", "O 1.23 2.02 -1.86", "Al 0.49 0.73 -3.06", "Al 2.85 -0.62 -0.97"]}, "Bader_charges_and_volumes_in_HSE06": "Mg +1.70 e and 4.8 Å³", "elastic_dipole_eV": {"HSE06": [9.0, 7.2, -0.9, 1.2, 0.8, -0.1], "DD-r²SCAN": [9.3, 7.5, -0.9, 1.3, 0.8, -0.1], "r²SCAN": [8.8, 7.0, -1.1, 1.2, 0.8, -0.1]}, "relaxation_volume_Å3": {"HSE06": 3.1, "DD-r²SCAN": 2.9, "r²SCAN": 2.9}, "relaxation_volume_with_the_Fermi_level_at_the_conduction_band_Å3": {"HSE06": -5.2, "DD-r²SCAN": -5.1, "r²SCAN": -5.0}, "slopes_of_the_formation_energy": {"meV_per_%_of_biaxial_strain": {"(0 0 1)": {"HSE06": -167, "DD-r²SCAN": -171, "r²SCAN": -164}}, "meV_per_%_of_strain_under_uniaxial_stress": {"[1 0 0]": {"HSE06": -68, "DD-r²SCAN": -70, "r²SCAN": -67}, "[0 1 0]": {"HSE06": -56, "DD-r²SCAN": -58, "r²SCAN": -55}, "[1 1 0]": {"HSE06": -51, "DD-r²SCAN": -54, "r²SCAN": -51}}}}], "levels": [{"transition": "(+1/0)", "above_the_valence_band_eV": {"HSE06": 3.9, "DD-r²SCAN": 4.89, "r²SCAN": 3.06}, "growth_of_its_distance_from_the_valence_band_meV_per_GPa": {"HSE06": -13, "DD-r²SCAN": -13, "r²SCAN": -14}, "growth_of_its_distance_from_the_conduction_band_meV_per_GPa": {"HSE06": 65, "DD-r²SCAN": 63, "r²SCAN": 63}}, {"transition": "(0/-1)", "above_the_valence_band_eV": {"HSE06": 4.65, "DD-r²SCAN": 5.86, "r²SCAN": 3.92}, "growth_of_its_distance_from_the_valence_band_meV_per_GPa": {"HSE06": -3, "DD-r²SCAN": -2, "r²SCAN": -3}, "growth_of_its_distance_from_the_conduction_band_meV_per_GPa": {"HSE06": 54, "DD-r²SCAN": 53, "r²SCAN": 52}}], "agreement_of_the_methods": "Each of the defect's volumes and slopes has 3 methods. Of the 20 that aren't close to zero, they agree on every sign, and their range is a median 4% of the largest size. They agree on the order of the charges' volumes.", "series_in_HSE06": {"hydrostatic_pressure": {"volume_change_%": [-1.5, 0.0, 1.5], "pressure_GPa": [3.99, 0.0, -3.74], "band_gap_eV": [8.369, 8.17, 7.973], "charge_+1": {"change_in_formation_energy_meV": [133, 0, -138], "the_same_at_the_conduction_band_meV": [332, 0, -335], "mean_distance_from_Mg_to_its_5_nearest_O_Å": [1.965, 1.975, 1.985], "mean_distance_from_an_empty_site_of_O_to_its_neighbours_Å": [2.099, 2.116, 2.133]}, "charge_0": {"change_in_formation_energy_meV": [81, 0, -88], "mean_distance_from_Mg_to_its_5_nearest_O_Å": [2.007, 2.017, 2.027], "mean_distance_from_an_empty_site_of_O_to_its_neighbours_Å": [1.962, 1.978, 1.995]}, "charge_-1": {"change_in_formation_energy_meV": [69, 0, -77], "mean_distance_from_Mg_to_its_4_nearest_O_Å": [2.017, 2.029, 2.041], "mean_distance_from_an_empty_site_of_O_to_its_neighbours_Å": [1.823, 1.837, 1.852]}, "(+1/0)_above_the_valence_band_eV": [3.851, 3.904, 3.954], "(0/-1)_above_the_valence_band_eV": [4.635, 4.646, 4.657]}, "biaxial_strain_on_(0 0 1)": {"strain_%": [-2.0, -1.0, 0.0, 1.0, 2.0], "stress_GPa": [-13.01, -6.29, 0.0, 5.88, 11.37], "volume_change_per_unit_strain": 1.52, "band_gap_eV": [8.594, 8.408, 8.17, 7.843, 7.519], "rise_of_the_valence_top_beyond_its_mean_slope_meV": [222, 88, 0, -2, -6], "charge_+1": {"change_in_formation_energy_meV": [326, 150, 0, -84, -190], "the_same_at_the_conduction_band_meV": [750, 388, 0, -411, -841], "mean_distance_from_Mg_to_its_5_nearest_O_Å": [1.952, 1.963, 1.975, 1.986, 1.998], "mean_distance_from_an_empty_site_of_O_to_its_neighbours_Å": [2.082, 2.099, 2.116, 2.133, 2.15]}, "charge_0": {"change_in_formation_energy_meV": [159, 88, 0, -105, -225], "mean_distance_from_Mg_to_its_5_nearest_O_Å": [1.994, 2.005, 2.017, 2.028, 2.04], "mean_distance_from_an_empty_site_of_O_to_its_neighbours_Å": [1.945, 1.962, 1.978, 1.995, 2.013]}, "charge_-1": {"change_in_formation_energy_meV": [82, 72, 0, -172, -354], "mean_distance_from_Mg_to_its_4_nearest_O_Å": [2.003, 2.016, 2.029, 2.042, 2.056], "mean_distance_from_an_empty_site_of_O_to_its_neighbours_Å": [1.808, 1.823, 1.837, 1.853, 1.868]}, "(+1/0)_above_the_valence_band_eV": [3.737, 3.842, 3.904, 3.883, 3.869], "(0/-1)_above_the_valence_band_eV": [4.57, 4.63, 4.646, 4.579, 4.517]}, "uniaxial_stress_along_[1 0 0]_unless_another_is_named": {"strain_%": [-1.0, 0.0, 1.0], "stress_GPa": [-4.3, 0.0, 4.23], "volume_change_per_unit_strain": 0.53, "band_gap_eV": [8.242, 8.17, 8.053], "rise_of_the_valence_top_beyond_its_mean_slope_meV": [40, 0, 0], "charge_+1": {"direction": ["[1 1 0]", null, "[1 0 0]"], "change_in_formation_energy_meV": [23, 0, -57], "the_same_at_the_conduction_band_meV": [95, 0, -174], "mean_distance_from_Mg_to_its_5_nearest_O_Å": [1.973, 1.975, 1.979], "mean_distance_from_an_empty_site_of_O_to_its_neighbours_Å": [2.112, 2.116, 2.125]}, "charge_0": {"direction": ["[1 1 0]", null, "[1 0 0]"], "change_in_formation_energy_meV": [8, 0, -59], "mean_distance_from_Mg_to_its_5_nearest_O_Å": [2.016, 2.017, 2.023], "mean_distance_from_an_empty_site_of_O_to_its_neighbours_Å": [1.974, 1.978, 1.986]}, "charge_-1": {"direction": ["[1 1 0]", null, "[1 0 0]"], "change_in_formation_energy_meV": [8, 0, -71], "mean_distance_from_Mg_to_its_4_nearest_O_Å": [2.029, 2.029, 2.035], "mean_distance_from_an_empty_site_of_O_to_its_neighbours_Å": [1.833, 1.837, 1.844]}, "(+1/0)_above_the_valence_band_eV": [3.888, 3.904, 3.902], "(0/-1)_above_the_valence_band_eV": [4.647, 4.646, 4.634]}}, "run_times": ["HSE06 relaxation and search for lower states of the perfect supercell, in the DFT code (190 atoms): 35 s on one H200.", "HSE06 relaxation and search for lower states, in the DFT code, 3 runs (189 atoms): 26 to 29 s each on one H100.", "HSE06 relaxations and searches for lower states under strain of the perfect supercell, in the DFT code (190 atoms): 43 s on one H100.", "HSE06 relaxations and searches for lower states under strain of the perfect supercell, in the DFT code, 3 runs (190 atoms): 38 to 74 s each on one H200.", "HSE06 relaxations and searches for lower states under strain, in the DFT code, 3 runs (189 atoms): 140 to 200 s each on one H100.", "DD-r²SCAN relaxation and search for lower states of the perfect supercell, in the DFT code (190 atoms): 36 s on one H200.", "DD-r²SCAN relaxation and search for lower states, in the DFT code, 3 runs (189 atoms): 34 to 48 s each on one H100.", "r²SCAN relaxation and search for lower states of the perfect supercell, in the DFT code (190 atoms): 118 s on 8 vCPUs (AMD EPYC).", "r²SCAN relaxation and search for lower states, in the DFT code, 3 runs (189 atoms): 176 to 407 s each on 8 vCPUs (Intel Xeon)."]}